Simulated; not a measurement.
{"material": "P2₁/m MoTe₂(001) on I4/mmm Sr₄P₂O(001)", "family": "metals on semiconductors and insulators", "design": {"substrate": "Sr4P2O", "film": "MoTe2 P2_1/m", "fit": 1}, "method": "One abrupt interface between two stoichiometric slabs in vacuum, at 0 K, with the film strained to the substrate. Indices are on the axes of each space group's standard setting. Each crystal was relaxed beforehand in r²SCAN+rVV10 in VASP. The learned potential PET-MAD ranked its faces and endings, and with D3 chose the arrangement, and but for magnetic metals and some other magnets set the film's thinning and inner displacements and each slab's far face, which DFT holds as they are. r²SCAN+rVV10 in our DFT code (PAW, 480 eV, dipole correction) relaxed up to 6 Å on each side of the interface, and the same atoms of each slab alone, for up to three pairs of endings. The values are those of the pair with the highest work of separation less the cost of its two cuts, which is the potential's less what the bare slabs gain in DFT. Band edges are those of the unstrained bulk crystals in HSE06, plus any spin–orbit shift from r²SCAN in VASP, lined up by the atoms' potentials in each slab's middle, and followed to the interface along any field there.", "check_against_measurements": {"summary": "The barriers were compared with published measurements on 249 pairs, whatever face was measured and with a pair's two barriers related by its measured gap, and were 0.45 eV off for electrons and 0.53 for holes (root mean square), with the largest misses on wide gaps. Their differences between two substrates under one metal beat predicting none, though for electrons only narrowly without the gaps of over 5 eV, but those between two metals on one substrate didn't: they were 0.44 eV off against 0.38, though 70% of those measured at 0.2 eV or more had the right sign. The works were compared with those of 62 pairs, mostly from liquid drops on ceramics or glass and then raised by 28% (the median by which the solid metals' calculated surface energies exceed their liquids' measured surface tensions), and were 0.76 J/m² too high on average, most of all on nitrides, SiC and diamond, and their differences were worse than predicting none (1.04 against 0.54 J/m²). The dipole is unchecked. Where two metals' barriers were calculated to differ by 0.65 eV or more, the measured difference was typically a third of that, so a ranking of metals is the calculation's, and may not hold in real contacts. The 25 electron barriers that were calculated at 0.6 eV or less, with 1.5 eV or more for holes, were 0.5 eV too low on average. About a fifth of the library was added after this comparison: most of its magnets, ordered alloys and semimetals, every crystal of over 24 atoms, and those with Pr, Nd or a noble gas. Eleven electron barriers with those metals, seven of them Cr's, were then 0.77 eV off, or 0.43 without Cr on BN, which was 2.2 eV too low. Three more were stopped unfinished.", "properties": {"electron barrier": {"bar": "missed, with an error in a change of substrate of 0.63 eV, against a bar of 0.40 and 1.31 for predicting no change", "least_change_taken_as_resolved": "0.65 eV"}, "hole barrier": {"bar": "missed, with an error in a change of substrate of 0.80 eV, against a bar of 0.40 and 1.71 for predicting no change", "least_change_taken_as_resolved": "0.8 eV"}}, "failed": {"a barrier's change between two metals on one substrate": "an error of 0.44 eV, against a bar of 0.40 and 0.38 for predicting no change", "work of separation": "an error in a change of 1.04 J/m², against a bar of 0.45 and 0.54 for predicting no change"}}, "known_limit": "Against measurements of liquid metals on crystals with a gap, this method's works of separation did worse than predicting no change. They are those of ideal, clean faces, and can be many times the measured ones, above all on diamond, SiC and nitrides. Our DFT code often warns that a k-mesh, which is shifted off Γ, lacks the crystal's symmetry. For 107 bulk crystals with that warning, the HSE06 gaps were within 0.1 eV of VASP's. Its effect on the slabs is untested.", "warnings": ["Nothing tests how far the two crystals would react in time, or whether this interface could be grown. Other faces, endings or oxygen contents can give very different values."], "caution": "Some of these results are doubtful; see the notes after them.", "substrate": {"formula": "Sr4P2O", "space_group": "I4/mmm", "lattice_lengths_A": [4.796, 4.796, 15.947], "face": "(001)", "cells_in_the_ending": 1, "outer_planes_before_relaxing": "Sr, P at 0.6 Å, Sr₂O at 2.8 Å", "on_the_relaxed_bare_face": "each element's outermost atom lies at a depth of 0.0 Å for Sr, 0.6 Å for P and 2.6 Å for O", "hse06_gap_eV": 1.91, "r2scan_rvv10_gap_without_spin_orbit_coupling_eV": 1.52, "spin_orbit_coupling_included": true, "bare_ionisation_energy_eV": 3.77, "bare_electron_affinity_eV": 1.86}, "film": {"formula": "MoTe2", "space_group": "P2_1/m", "lattice_lengths_A": [6.331, 3.497, 14.167], "face": "(001)", "cells_in_the_ending": 1, "outer_planes_before_relaxing": "Te, Te at 0.6 Å, Mo₂ at 2.1 Å", "on_the_relaxed_bare_face": "each element's outermost atom lies at a depth of 0.0 Å for Te and 1.9 Å for Mo", "note": "The lattice lengths are the unstrained crystal's, and the bare levels the strained film's.", "bare_work_function_eV": 4.73}, "fit": "6 cells of MoTe₂(001) on 6 of Sr₄P₂O(001), with [010] along [2-10], in 138.0 Å² and 198 atoms; the film is strained by +4.8% and −0.9% in the plane and −2.6% along its normal", "values": {"electron_barrier_eV": 1.55, "hole_barrier_eV": 0.36, "work_of_separation_J_per_m2": 0.56, "shortest_distance_across_A": 3.24, "interface_dipole_eV": 1.32}, "standard_errors": {"interface_dipole_eV": 0.02}, "definitions": {"electron_barrier_eV": "The substrate's conduction edge less the Fermi level.", "hole_barrier_eV": "The Fermi level less the substrate's valence edge.", "work_of_separation_J_per_m2": "The energy to part the interface into two relaxed slabs, with the film still strained.", "shortest_distance_across_A": "The shortest distance between an atom of the substrate and one of the film.", "interface_dipole_eV": "How far joining raises the film's levels against the substrate's, from where a common vacuum level puts them.", "standard_errors": "Rough allowances for tied endings, a field in a slab, charge in r²SCAN's bands or a semimetal's gap on the k-mesh. They aren't statistical, and leave out the method's own error."}, "search": ["the learned potential PET-MAD, with D3's dispersion, relaxed 32 placings of 2 pairs of endings, and has a work of separation of 0.74 J/m² for this one", "Sr₄P₂O ends, before relaxing and in one cell of its face, in Sr, P at 0.6 Å, Sr₂O at 2.8 Å", "MoTe₂ ends, before relaxing and in one cell of its face, in Te, Te at 0.6 Å, Mo₂ at 2.1 Å"], "other_endings": ["in the same DFT with MoTe₂ ending in another arrangement of the same planes, which ranks 0.00 J/m² behind: electron barrier 1.55 eV, hole barrier 0.36 eV, dipole +1.35 eV and work of separation 0.55 J/m², with a bare work function of 4.76 eV for MoTe₂ and Te–Sr nearest across (its joined cell's furthest atom, of Sr, moved 0.68 Å; less sure, for a field in a slab)", "another pair of endings ties with the first, in this ranking or in the potential's alone, so its values could have come first"], "bonding": "shortest distance across 3.24 Å (Te–Sr, the film's atom first); contacts within 1.17 times their covalent radii and 0.7 Å of both atoms' shortest: Te–Sr 9.4 per nm² at 3.24–3.72 Å", "structure": {"cell_A": [[4.796, 9.592, 0.0], [-9.592, 9.592, 0.0], [0.0, 0.0, 50.4]], "symbols": "Sr P Sr Sr O P Sr Sr P Sr Sr O P Sr Sr P Sr Sr O P Sr Sr P Sr Sr O P Sr Sr P Sr Sr O P Sr Sr P Sr Sr O P Sr Sr P Sr Sr O P Sr Sr P Sr Sr O P Sr Sr P Sr Sr O P Sr Sr P Sr Sr O P Sr Sr P Sr Sr O P Sr Sr P Sr Sr O P Sr Sr P Sr Sr O P Sr Sr P Sr Sr O P Sr Sr P Sr Sr O P Sr Sr P Sr Sr O P Sr Sr P Sr Sr O P Sr Sr P Sr Sr O P Sr Te Te Mo Mo Te Te Te Te Mo Mo Te Te Te Te Mo Mo Te Te Te Te Mo Mo Te Te Te Te Mo Mo Te Te Te Te Mo Mo Te Te Te Te Mo Mo Te Te Te Te Mo Mo Te Te Te Te Mo Mo Te Te Te Te Mo Mo Te Te Te Te Mo Mo Te Te Te Te Mo Mo Te Te", "substrate_atoms": 126, "positions_from_the_learned_potential_A": [[-4.79, 4.81, 7.6], [-2.4, 7.19, 8.16], [-2.4, 4.8, 10.31], [-4.8, 7.19, 10.31], [-0.0, 14.39, 10.19], [-2.4, 7.19, 12.52], [-4.8, 4.8, 13.15], [-2.4, 7.19, 15.55], [-0.0, 9.59, 16.18], [-4.8, 7.19, 18.34], [-2.4, 4.8, 18.34], [-2.4, 7.19, 18.34], [-4.8, 4.8, 20.49], [-2.4, 7.19, 21.13], [-4.8, 4.8, 23.52], [-2.4, 7.19, 24.16], [-2.36, 4.74, 26.24], [-4.72, 7.22, 26.34], [-4.79, 4.8, 26.27], [-2.39, 6.97, 28.46], [0.65, 9.64, 29.61], [-4.79, 9.6, 7.6], [-2.4, 11.98, 8.16], [-2.4, 9.59, 10.31], [-4.8, 11.99, 10.31], [-4.8, 9.59, 10.19], [-2.4, 11.99, 12.52], [-4.8, 9.59, 13.15], [-2.4, 11.99, 15.55], [-0.0, 14.39, 16.18], [-4.8, 11.99, 18.34], [-2.4, 9.59, 18.34], [-2.4, 11.99, 18.34], [-4.8, 9.59, 20.49], [-2.4, 11.99, 21.13], [-4.8, 9.59, 23.52], [-2.4, 11.99, 24.16], [-2.4, 9.59, 26.64], [-4.78, 11.98, 26.43], [-4.75, 9.59, 26.07], [-2.38, 12.22, 28.45], [-4.76, 4.79, 28.96], [-4.79, 14.4, 7.6], [-2.4, 16.78, 8.16], [-2.4, 14.39, 10.31], [-4.8, 16.79, 10.31], [-4.8, 14.39, 10.19], [-7.19, 7.19, 12.52], [-4.8, 14.39, 13.15], [-7.19, 7.19, 15.55], [-4.8, 9.59, 16.18], [-4.8, 16.79, 18.34], [-2.4, 14.39, 18.34], [-7.19, 7.19, 18.34], [-4.8, 14.39, 20.49], [-7.19, 7.19, 21.13], [-4.8, 14.39, 23.52], [-2.4, 16.79, 24.16], [-2.42, 14.44, 26.26], [-4.86, 16.76, 26.32], [-4.82, 14.38, 26.07], [-2.45, 16.81, 28.44], [-5.46, 9.51, 29.64], [0.0, 0.01, 7.6], [-7.2, 11.98, 8.16], [-7.2, 9.59, 10.31], [-0.0, 2.4, 10.31], [4.8, 9.59, 10.19], [-7.19, 11.99, 12.52], [-9.59, 9.59, 13.15], [-7.19, 11.99, 15.55], [-4.8, 14.39, 16.18], [0.0, 2.4, 18.34], [-7.19, 9.59, 18.34], [-7.19, 11.99, 18.34], [-9.59, 9.59, 20.49], [-7.19, 11.99, 21.13], [-9.59, 9.59, 23.52], [-7.19, 11.99, 24.16], [-7.16, 9.56, 26.26], [0.06, 2.4, 26.36], [-4.79, 19.18, 26.25], [-7.21, 11.85, 28.46], [-4.45, 14.44, 29.48], [0.0, 4.81, 7.6], [2.39, 7.19, 8.16], [2.4, 4.8, 10.31], [-0.0, 7.19, 10.31], [-0.0, 4.79, 10.19], [2.4, 7.19, 12.52], [0.0, 4.8, 13.15], [2.4, 7.19, 15.55], [4.8, 9.59, 16.18], [0.0, 7.19, 18.34], [-7.19, 14.39, 18.34], [2.4, 7.19, 18.34], [0.0, 4.8, 20.49], [2.4, 7.19, 21.13], [0.0, 4.8, 23.52], [2.4, 7.19, 24.16], [-7.19, 14.37, 26.51], [-0.01, 7.19, 26.42], [0.03, 4.79, 26.09], [2.43, 7.31, 28.46], [-4.79, 19.12, 29.04], [0.0, 9.6, 7.6], [2.39, 11.98, 8.16], [2.4, 9.59, 10.31], [-0.0, 11.99, 10.31], [-0.0, 9.59, 10.19], [-2.4, 2.4, 12.52], [0.0, 9.59, 13.15], [-2.4, 2.4, 15.55], [-0.0, 4.8, 16.18], [0.0, 11.99, 18.34], [2.4, 9.59, 18.34], [-2.4, 2.4, 18.34], [0.0, 9.59, 20.49], [-2.4, 2.4, 21.13], [0.0, 9.59, 23.52], [2.4, 11.99, 24.16], [2.37, 9.62, 26.25], [-0.08, 11.96, 26.34], [-0.04, 9.58, 26.08], [-2.37, 2.38, 28.44], [-0.36, 4.74, 29.45], [-2.57, 3.42, 42.8], [-1.38, 13.02, 42.22], [2.04, 11.11, 40.88], [-3.98, 4.31, 40.69], [-0.56, 2.39, 39.39], [0.62, 12.01, 38.77], [3.85, 10.17, 36.05], [-3.02, 3.76, 35.36], [-0.86, 2.37, 34.07], [-0.42, 12.27, 33.97], [1.8, 11.13, 32.58], [-0.01, 14.32, 32.21], [-6.57, 9.81, 42.8], [4.21, 9.83, 42.22], [-6.75, 7.91, 40.88], [-7.98, 10.71, 40.69], [-4.55, 8.79, 39.39], [-8.17, 8.82, 38.77], [-4.87, 7.04, 36.09], [-6.9, 10.23, 35.45], [-4.72, 8.92, 34.14], [-9.03, 9.48, 33.94], [-6.9, 8.12, 32.58], [0.61, 1.7, 31.93], [-0.97, 6.61, 42.8], [-4.58, 6.63, 42.22], [-1.16, 4.71, 40.88], [-2.38, 7.51, 40.69], [1.04, 5.59, 39.39], [-2.57, 5.62, 38.77], [0.58, 3.82, 35.88], [-1.24, 7.0, 35.49], [0.95, 5.82, 34.05], [-3.39, 6.27, 33.97], [-1.3, 4.84, 32.66], [-3.32, 8.02, 31.97], [-4.97, 13.01, 42.8], [1.01, 3.43, 42.22], [-5.16, 11.11, 40.88], [-6.38, 13.91, 40.69], [-2.95, 11.99, 39.39], [-6.57, 12.01, 38.77], [-3.29, 10.15, 36.07], [-5.34, 13.29, 35.43], [-3.21, 11.91, 34.09], [-7.54, 12.5, 33.85], [-5.36, 11.22, 32.55], [2.31, 4.8, 31.92], [0.63, 9.81, 42.8], [-2.98, 9.83, 42.22], [0.44, 7.91, 40.88], [-0.78, 10.71, 40.69], [2.64, 8.79, 39.39], [-0.98, 8.82, 38.77], [2.33, 6.96, 36.05], [0.28, 10.09, 35.46], [2.49, 8.85, 34.13], [-1.91, 9.26, 33.92], [0.28, 8.03, 32.56], [-1.78, 11.15, 31.95], [-3.37, 16.21, 42.8], [2.61, 6.63, 42.22], [-3.56, 14.3, 40.88], [-4.78, 17.1, 40.69], [-1.36, 15.18, 39.39], [-4.97, 15.21, 38.77], [-1.83, 13.45, 35.92], [-3.72, 16.65, 35.37], [-1.44, 15.52, 34.11], [-5.9, 15.56, 33.94], [-3.62, 14.36, 32.72], [3.98, 7.98, 32.1]], "relaxed_positions_A": [[-4.79, 4.81, 7.6], [-2.4, 7.19, 8.16], [-2.4, 4.8, 10.31], [-4.8, 7.19, 10.31], [-0.0, 14.39, 10.19], [-2.4, 7.19, 12.52], [-4.8, 4.8, 13.15], [-2.4, 7.19, 15.55], [0.0, 9.59, 16.18], [-4.8, 7.19, 18.34], [-2.4, 4.8, 18.34], [-2.4, 7.19, 18.34], [-4.8, 4.8, 20.49], [-2.4, 7.19, 21.13], [-4.8, 4.8, 23.52], [-2.4, 7.19, 24.16], [-2.38, 4.76, 26.23], [-4.76, 7.22, 26.29], [-4.8, 4.8, 26.27], [-2.39, 7.03, 28.4], [0.53, 9.63, 29.48], [-4.79, 9.6, 7.6], [-2.4, 11.98, 8.16], [-2.4, 9.59, 10.31], [-4.8, 11.99, 10.31], [-4.8, 9.59, 10.19], [-2.4, 11.99, 12.52], [-4.8, 9.59, 13.15], [-2.4, 11.99, 15.55], [0.0, 14.39, 16.18], [-4.8, 11.99, 18.34], [-2.4, 9.59, 18.34], [-2.4, 11.99, 18.34], [-4.8, 9.59, 20.49], [-2.4, 11.99, 21.13], [-4.8, 9.59, 23.52], [-2.4, 11.99, 24.16], [-2.4, 9.59, 26.52], [-4.79, 11.98, 26.36], [-4.77, 9.6, 26.06], [-2.39, 12.17, 28.41], [-4.79, 4.79, 28.9], [-4.79, 14.4, 7.6], [-2.4, 16.78, 8.16], [-2.4, 14.39, 10.31], [-4.8, 16.79, 10.31], [-4.8, 14.39, 10.19], [-7.19, 7.19, 12.52], [-4.8, 14.39, 13.15], [-7.19, 7.19, 15.55], [-4.8, 9.59, 16.18], [-4.8, 16.79, 18.34], [-2.4, 14.39, 18.34], [-7.19, 7.19, 18.34], [-4.8, 14.39, 20.49], [-7.19, 7.19, 21.13], [-4.8, 14.39, 23.52], [-2.4, 16.79, 24.16], [-2.42, 14.42, 26.23], [-4.83, 16.77, 26.28], [-4.81, 14.38, 26.11], [-2.43, 16.8, 28.39], [-5.35, 9.52, 29.51], [0.0, 0.01, 7.6], [-7.2, 11.98, 8.16], [-7.2, 9.59, 10.31], [-0.0, 2.4, 10.31], [4.8, 9.59, 10.19], [-7.19, 11.99, 12.52], [-9.59, 9.59, 13.15], [-7.19, 11.99, 15.55], [-4.8, 14.39, 16.18], [0.0, 2.4, 18.34], [-7.19, 9.59, 18.34], [-7.19, 11.99, 18.34], [-9.59, 9.59, 20.49], [-7.19, 11.99, 21.13], [-9.59, 9.59, 23.52], [-7.19, 11.99, 24.16], [-7.17, 9.59, 26.23], [0.03, 2.41, 26.29], [-4.8, 19.18, 26.28], [-7.21, 11.91, 28.42], [-4.61, 14.43, 29.34], [0.0, 4.81, 7.6], [2.39, 7.19, 8.16], [2.4, 4.8, 10.31], [-0.0, 7.19, 10.31], [-0.0, 4.79, 10.19], [2.4, 7.19, 12.52], [0.0, 4.8, 13.15], [2.4, 7.19, 15.55], [4.8, 9.59, 16.18], [0.0, 7.19, 18.34], [-7.19, 14.39, 18.34], [2.4, 7.19, 18.34], [0.0, 4.8, 20.49], [2.4, 7.19, 21.13], [0.0, 4.8, 23.52], [2.4, 7.19, 24.16], [-7.19, 14.38, 26.4], [-0.0, 7.2, 26.34], [0.01, 4.8, 26.11], [2.41, 7.26, 28.41], [-4.79, 19.18, 28.94], [0.0, 9.6, 7.6], [2.39, 11.98, 8.16], [2.4, 9.59, 10.31], [-0.0, 11.99, 10.31], [-0.0, 9.59, 10.19], [-2.4, 2.4, 12.52], [0.0, 9.59, 13.15], [-2.4, 2.4, 15.55], [0.0, 4.8, 16.18], [0.0, 11.99, 18.34], [2.4, 9.59, 18.34], [-2.4, 2.4, 18.34], [0.0, 9.59, 20.49], [-2.4, 2.4, 21.13], [0.0, 9.59, 23.52], [2.4, 11.99, 24.16], [2.37, 9.6, 26.23], [-0.03, 11.96, 26.29], [-0.02, 9.59, 26.07], [-2.38, 2.37, 28.39], [-0.2, 4.79, 29.33], [-2.58, 3.43, 42.8], [-1.39, 13.04, 42.22], [2.03, 11.12, 40.88], [-3.99, 4.33, 40.68], [-0.57, 2.41, 39.39], [0.61, 12.03, 38.77], [3.84, 10.19, 35.99], [-3.01, 3.76, 35.3], [-0.84, 2.34, 33.99], [-0.43, 12.3, 33.87], [1.8, 11.16, 32.46], [0.0, 14.37, 32.14], [-6.58, 9.83, 42.8], [4.2, 9.84, 42.22], [-6.76, 7.92, 40.88], [-7.99, 10.72, 40.68], [-4.56, 8.8, 39.39], [-8.18, 8.83, 38.77], [-4.87, 7.05, 36.04], [-6.93, 10.16, 35.38], [-4.7, 8.9, 34.07], [-9.12, 9.32, 33.85], [-6.89, 8.08, 32.51], [0.62, 1.58, 31.87], [-0.98, 6.63, 42.8], [-4.59, 6.64, 42.22], [-1.17, 4.73, 40.88], [-2.39, 7.52, 40.68], [1.03, 5.61, 39.39], [-2.58, 5.63, 38.77], [0.57, 3.83, 35.81], [-1.24, 7.02, 35.43], [1.0, 5.89, 34.02], [-3.4, 6.28, 33.91], [-1.25, 4.84, 32.62], [-3.27, 8.02, 31.91], [-4.98, 13.02, 42.8], [1.0, 3.45, 42.22], [-5.17, 11.12, 40.88], [-6.39, 13.92, 40.68], [-2.97, 12.0, 39.39], [-6.58, 12.03, 38.77], [-3.35, 10.2, 36.01], [-5.4, 13.37, 35.28], [-3.22, 11.94, 34.01], [-7.61, 12.34, 33.83], [-5.38, 11.19, 32.48], [2.38, 4.78, 32.0], [0.62, 9.83, 42.8], [-2.99, 9.84, 42.22], [0.43, 7.92, 40.88], [-0.79, 10.72, 40.68], [2.63, 8.8, 39.39], [-0.99, 8.83, 38.77], [2.34, 7.02, 36.0], [0.28, 10.13, 35.39], [2.5, 8.88, 34.04], [-1.93, 9.32, 33.86], [0.28, 8.07, 32.51], [-1.77, 11.16, 31.86], [-3.38, 16.22, 42.8], [2.6, 6.64, 42.22], [-3.57, 14.32, 40.88], [-4.79, 17.12, 40.68], [-1.37, 15.2, 39.39], [-4.98, 15.22, 38.77], [-1.83, 13.41, 35.86], [-3.66, 16.62, 35.41], [-1.42, 15.48, 34.07], [-5.8, 15.85, 33.86], [-3.62, 14.44, 32.61], [3.92, 8.03, 31.89]], "largest_force_eV_per_A": 0.041}, "notes_on_the_results": {"warnings": ["The slab of Sr₄P₂O carries a field, by which its levels are put 0.18 eV higher at the interface than in its middle. The values are less sure for that.", "MoTe₂ has few states at its Fermi level, which its faces, strain or doping can therefore move, and it's calculated without spin–orbit coupling."]}, "run_times": ["structure search with the learned potential PET-MAD and D3 (198 atoms): 254 s on 16 vCPUs (AMD EPYC).", "r²SCAN+rVV10 potentials and edges of a bulk crystal in our DFT code (7 atoms): 6 s on 16 vCPUs (AMD EPYC).", "HSE06 band edges of a bulk crystal in our DFT code (7 atoms): 9 s on 16 vCPUs (AMD EPYC).", "r²SCAN+rVV10 relaxation of a slab in our DFT code, 5 runs (72 to 198 atoms): 147 to 3,371 s each on 16 vCPUs (AMD EPYC).", "r²SCAN+rVV10 single point of a slab in our DFT code, 2 runs (198 atoms): 1,109 to 1,268 s each on 60 vCPUs (Intel Xeon).", "r²SCAN+rVV10 single point of a slab in our DFT code, 3 runs (72 to 126 atoms): 130 to 302 s each on 16 vCPUs (AMD EPYC, Intel Xeon)."]}